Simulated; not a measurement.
{"property": "nucleation of a metal on a surface: a small cluster, flat against heaped", "metal": "Nb", "atoms": 6, "substrate": "W(110)", "series": ["Nb clusters on W(110), by the number of atoms", "Clusters of 6 atoms on W(110), by the metal", "Clusters of 6 Nb atoms, by the substrate"], "slab": "The slab was cut from the bulk crystal, and its lowest 48 atoms are held. Its cell has 96 atoms.", "method": "Plane-wave PAW DFT, with a dipole correction, a 3×3 k-mesh and 0.15 eV of Gaussian smearing, from which the energies are extrapolated to none. r²SCAN+rVV10 (cutoff 450 eV) chose the structures. RPBE (420 eV) and PBEsol (420 eV) relaxed those again wherever they give a value, with no wider search. Each of these has its own lattice constant. In the DFT code each final energy had a search for lower electronic states with collinear spins, which doesn't try every magnetic order. There is no spin–orbit, zero-point or thermal term, and no vibrations were calculated. The free atom is in each method's lowest state, which needn't be the real atom's.", "search": "The learned potentials PET-MAD-S v1.6.0 and PET-OMat-S v1.0.0 (with D3) relaxed 200 random, grown and altered starts, and any that split or came within 4.3 Å of its periodic image was dropped. r²SCAN+rVV10 at 450 eV on a 2×2 k-mesh shifted off Γ began to relax 17 of their low structures, and went on with 4, of which 2 had the full settings. A potential also chose some of the relaxations' steps, but every structure here ends on DFT's own forces (at most 0.06 eV/Å, or 0.08 in the other relaxed methods).", "definitions": "A cluster is heaped if an atom sits on top of others, or stands over 1.2 Å above one and clearly further from the slab, so an upright one counts. Any other is called flat, and can be tilted, puckered or even three-dimensional. Either may be a saddle. One under which a bond of the slab has parted counts apart, as reacted. Reactions, alloying and defects weren't searched for. But for their difference, the energies are of the lower of flat and heaped, and a positive binding is a gain.", "known_errors": "This method missed our own marks against measurements. In r²SCAN+rVV10, dimers' binding on metals had a median error of 47% (0.09 eV; always guessing the measured median gives 34%), too strong in 6 of 14, with the right sign in 10 of 11 changes over 0.1 eV. Lone atoms' binding, nearly all on metals, had a median error of 26% (0.53 eV; always guessing the measured median gives 15%), too strong in 21 of 26, with the right sign in 48 of 62 changes over 0.1 eV. Whether the flat cluster of six is the lower gave the observed wetting in 50 of 59 pairs, and wrongly said 'wets' in 9 and 'does not wet' in 0, while guessing that metals alone are wetted gets 50. No nitride, silica or passivated face was among these. A search of twice the effort from another seed, on 25 random pairs of this sort, ended over 0.1 eV lower for 8 of 129 structures and as much higher for 1 (by at most 1.2 eV, or 11% of that one's binding against free atoms). It found 6 forms that the first hadn't, and missed 3. With a denser mesh (and a metal one layer thicker) or a wider sheet, the binding per atom of 12 clusters of four against free atoms moved by at most 0.09 eV (2%). Heaped less flat moved by at most 0.11 eV (10% of its mean size), but for one case whose new search missed the lowest heap, by 2.0 eV.", "doubts": ["Some of these results are doubtful; see the notes after them."], "energies_eV": {"heaped less flat, for the whole cluster (positive if flat is lower)": {"r²SCAN+rVV10": 1.72, "RPBE": 1.53, "PBEsol": 1.68}, "binding per atom, against lone adatoms": {"r²SCAN+rVV10": 0.49, "RPBE": 0.45, "PBEsol": 0.59}, "binding of the last atom, against a lone adatom": {"r²SCAN+rVV10": 0.86, "RPBE": 0.78, "PBEsol": 1.0}, "energy per atom over the bulk metal": {"r²SCAN+rVV10": -0.06, "RPBE": -0.05, "PBEsol": 0.03}, "binding per atom, against free atoms": {"r²SCAN+rVV10": 6.82, "RPBE": 6.43, "PBEsol": 7.67}, "binding against two clusters, of 4 and 2 atoms": {"r²SCAN+rVV10": 0.9, "RPBE": 0.75, "PBEsol": 1.0}, "binding against two clusters, of 3 and 3 atoms": {"r²SCAN+rVV10": 0.88, "RPBE": 0.83, "PBEsol": 1.15}}, "agreement_on_the_sign": {"heaped less flat, for the whole cluster (positive if flat is lower)": "all 3 methods agree", "binding per atom, against lone adatoms": "all 3 methods agree"}, "structures_in_r²SCAN+rVV10": {"surface_cell_ang": [[10.95, -7.74], [7.3, 10.33]], "flat": {"shape": "planar", "raised_atoms": 0, "distances_between_neighbours_ang": [2.67, 2.67, 2.76, 2.76, 2.79, 2.79, 2.85, 3.16, 3.16], "each_atom's_nearest_in_the_slab_ang": ["W 2.58, W 2.62", "W 2.67, W 2.70, W 3.05", "W 2.62, W 2.64", "W 2.62, W 2.64", "W 2.67, W 2.70, W 3.05", "W 2.58, W 2.62"], "heights_over_the_clean_slab's_highest_atom_but_H_ang": [2.13, 2.21, 2.12, 2.12, 2.21, 2.13], "largest_move_of_a_slab_atom_but_H_ang": 0.09, "bader_charge_e": 1.37, "atoms'_Hirshfeld_moments_muB": [0.0, 0.2, 0.2, 0.2, 0.2, 0.0], "moment_of_the_cell_muB": 0.7, "work_function_eV": 3.76, "binding_within_the_cluster_lifted_off_and_frozen_eV": 14.71, "binding_of_that_frozen_cluster_to_the_slab_eV": 26.18, "distance_to_its_periodic_image_ang": 6.9, "atoms_from_its_middle_ang": ["Nb -2.27 2.59 -0.02", "Nb -1.42 0.06 0.06", "Nb -0.49 -2.57 -0.03", "Nb 0.49 2.57 -0.03", "Nb 1.42 -0.06 0.06", "Nb 2.27 -2.59 -0.02"], "nearest_slab_atoms_ang": ["W 1.36 -3.87 -2.07", "W -1.36 3.87 -2.07", "W 0.45 -1.28 -2.11", "W -0.45 1.28 -2.11", "W -3.22 1.28 -2.09", "W 3.22 -1.28 -2.09", "W -1.37 -3.89 -2.15", "W 1.37 3.89 -2.15", "W 2.32 1.31 -2.09", "W -2.32 -1.31 -2.09", "W 4.13 -3.87 -2.09", "W -4.13 3.87 -2.09"]}, "heaped": {"shape": "three-dimensional", "raised_atoms": 1, "distances_between_neighbours_ang": [2.55, 2.73, 2.73, 2.74, 2.74, 2.83, 2.83, 2.84, 2.98, 2.98], "each_atom's_nearest_in_the_slab_ang": ["W 2.62, W 2.66", "W 2.63, W 2.64, W 2.93", "W 2.62, W 2.63", "W 2.63, W 2.64, W 2.93", "W 2.62, W 2.66", "W 3.15"], "heights_over_the_clean_slab's_highest_atom_but_H_ang": [2.18, 2.12, 2.14, 2.12, 2.18, 3.25], "largest_move_of_a_slab_atom_but_H_ang": 0.16, "bader_charge_e": 1.47, "atoms'_Hirshfeld_moments_muB": [0.0, 0.0, 0.0, 0.0, 0.0, 0.0], "moment_of_the_cell_muB": 0.0, "work_function_eV": 3.84, "binding_within_the_cluster_lifted_off_and_frozen_eV": 16.7, "binding_of_that_frozen_cluster_to_the_slab_eV": 22.48, "distance_to_its_periodic_image_ang": 8.4, "atoms_from_its_middle_ang": ["Nb -0.03 2.42 -0.15", "Nb -2.38 0.84 -0.21", "Nb -1.39 -1.97 -0.20", "Nb 1.59 -1.97 -0.21", "Nb 2.29 0.78 -0.15", "Nb -0.07 -0.10 0.92"], "nearest_slab_atoms_ang": ["W -2.28 -3.22 -2.33", "W -1.38 1.98 -2.36", "W 2.32 -0.64 -2.36", "W -0.40 -0.57 -2.18", "W -3.19 -0.63 -2.26", "W 0.47 -3.21 -2.26", "W 1.44 2.04 -2.33", "W 3.22 -3.24 -2.29", "W -4.12 1.95 -2.29", "W 4.15 1.96 -2.29", "W 0.46 4.57 -2.29"]}}, "lone_adatom": {"binding_against_the_free_atom_eV": {"r²SCAN+rVV10": 6.33, "RPBE": 5.99, "PBEsol": 7.08}, "in_r²SCAN+rVV10": {"each_atom's_nearest_in_the_slab_ang": ["W 2.53, W 2.53, W 2.85, W 2.87"], "heights_over_the_clean_slab's_highest_atom_but_H_ang": [1.94], "largest_move_of_a_slab_atom_but_H_ang": 0.11, "bader_charge_e": 0.41, "atoms'_Hirshfeld_moments_muB": [0.0], "moment_of_the_cell_muB": 0.0, "work_function_eV": 4.53}}, "free_atom's_unpaired_electrons": {"r²SCAN+rVV10": 5.0, "RPBE": 5.0, "PBEsol": 5.0}, "bulk_metal_cohesive_energy_eV": {"r²SCAN+rVV10": 6.76, "RPBE": 6.39, "PBEsol": 7.7}, "clean_slab_in_r²SCAN+rVV10": {"work_function_eV": 4.98}, "other_runs": "Those of the lone adatom, the clean slab and the other references are in this pair's record of two atoms, and each smaller cluster's in its own.", "notes_on_the_results": {"doubts": ["The program questioned the state or energy of the free atom in PBEsol (fractionally_occupied_shell)."]}, "run_times": ["search for a cluster's structures on the learned potential PET-MAD-S v1.6.0 (102 atoms): 382 s on 8 vCPUs (AMD EPYC).", "search for a cluster's structures on the learned potential PET-OMat-S v1.0.0 (102 atoms): 260 s on 8 vCPUs (AMD EPYC).", "r²SCAN+rVV10 points of a first look at a cluster (first steps chosen on PET-MAD-S v1.6.0, corrected to them), in the DFT code, 9 runs (102 atoms): 247 to 508 s each on 8 vCPUs (AMD EPYC, AMD EPYC 9755, Intel Xeon).", "r²SCAN+rVV10 points of a first look at a cluster (first steps chosen on PET-OMat-S v1.0.0, corrected to them), in the DFT code, 8 runs (102 atoms): 182 to 609 s each on 8 vCPUs (AMD EPYC, AMD EPYC 9755, Intel Xeon).", "r²SCAN+rVV10 points that relax a cluster, with the search for lower states (first steps chosen on PET-MAD-S v1.6.0, corrected to them), in the DFT code, 2 runs (102 atoms): 1,362 to 3,591 s each on 32 vCPUs (Intel Xeon).", "RPBE points that relax a cluster, with the search for lower states (first steps chosen on PET-MAD-S v1.6.0, corrected to them), in the DFT code, 2 runs (102 atoms): 717 to 901 s each on 32 vCPUs (AMD EPYC 9755, Intel Xeon).", "PBEsol points that relax a cluster, with the search for lower states (first steps chosen on PET-MAD-S v1.6.0, corrected to them), in the DFT code, 2 runs (102 atoms): 918 to 1,503 s each on 32 vCPUs (Intel Xeon).", "r²SCAN+rVV10 single points of a cluster lifted off its slab, with the search for lower states, in the DFT code, 2 runs (6 atoms): 666 to 668 s each on 8 vCPUs (AMD EPYC, AMD EPYC 9755)."]}